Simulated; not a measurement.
{"material": "F-43m SiC(110) on I-42d CuGaS₂(110)", "family": "junctions of semiconductors and insulators", "design": {"substrate": "CuGaS2", "film": "SiC", "fit": 1}, "method": "One abrupt interface between two stoichiometric slabs in vacuum, at 0 K, with the film strained to the substrate. Indices are on the axes of each space group's standard setting. Each crystal was relaxed beforehand in r²SCAN+rVV10 in VASP. The learned potential PET-MAD ranked its faces and endings, and with D3 chose the arrangement, and but for magnetic metals and some other magnets set the film's thinning and inner displacements and each slab's far face, which DFT holds as they are. r²SCAN+rVV10 in our DFT code (PAW, 480 eV, dipole correction) relaxed up to 6 Å on each side of the interface, and the same atoms of each slab alone, for up to three pairs of endings. The values are those of the pair with the highest work of separation less the cost of its two cuts, which is the potential's less what the bare slabs gain in DFT. Band edges are those of the unstrained bulk crystals in HSE06, plus any spin–orbit shift from r²SCAN in VASP, lined up by the atoms' potentials in each slab's middle, and followed to the interface along any field there.", "check_against_measurements": {"summary": "The valence offsets were compared with published measurements on 103 pairs, whatever face was measured, and the conduction offsets on 40, many of them derived from measured gaps. They were 0.91 and 0.93 eV off (root mean square). Half of the valence offsets were within 0.38 eV, but 19 missed by over 1 eV, and the worst by 3.9 eV. Sorted afterwards, those with a face that is said to be made neutral by a partly filled plane, or with a warning of a field, did no better than predicting no change, and those with a gap of over 6 eV were about 1.2 eV off. The work and the dipole are unchecked. About a fifth of the library was added after this comparison: most of its magnets, ordered alloys and semimetals, every crystal of over 24 atoms, and those with Pr, Nd or a noble gas.", "properties": {"valence offset": {"bar": "missed, with a mean error in a change of 0.92 eV, against a bar of 0.35 and 1.76 for predicting no change", "least_change_taken_as_resolved": "0.95 eV"}, "conduction offset": {"bar": "missed, with a mean error in a change of 0.70 eV, against a bar of 0.35 and 1.42 for predicting no change", "least_change_taken_as_resolved": "0.95 eV"}}}, "known_limit": "Our DFT code often warns that a k-mesh, which is shifted off Γ, lacks the crystal's symmetry. For 107 bulk crystals with that warning, the HSE06 gaps were within 0.1 eV of VASP's. Its effect on the slabs is untested.", "warnings": ["Nothing tests how far the two crystals would react in time, or whether this interface could be grown. Other faces, endings or oxygen contents can give very different values."], "caution": "Some of these results are doubtful; see the notes after them.", "substrate": {"formula": "CuGaS2", "space_group": "I-42d", "lattice_lengths_A": [5.306, 5.306, 10.462], "face": "(110)", "cells_in_the_ending": 1, "outer_planes_before_relaxing": "CuGaS₂, CuGaS₂ at 1.9 Å", "on_the_relaxed_bare_face": "each element's outermost atom lies at a depth of 0.0 Å for S, 0.8 Å for Cu and 0.8 Å for Ga", "hse06_gap_eV": 2.18, "r2scan_rvv10_gap_without_spin_orbit_coupling_eV": 1.28, "spin_orbit_coupling_included": true, "bare_ionisation_energy_eV": 6.03, "bare_electron_affinity_eV": 3.84}, "film": {"formula": "SiC", "space_group": "F-43m", "lattice_lengths_A": [4.35, 4.35, 4.35], "face": "(110)", "cells_in_the_ending": 1, "outer_planes_before_relaxing": "SiC, SiC at 1.5 Å", "on_the_relaxed_bare_face": "each element's outermost atom lies at a depth of 0.0 Å for C and 0.2 Å for Si", "note": "The lattice lengths are the unstrained crystal's, and the bare levels the strained film's.", "hse06_gap_eV": 2.22, "r2scan_rvv10_gap_without_spin_orbit_coupling_eV": 1.68, "spin_orbit_coupling_included": false, "bare_ionisation_energy_eV": 6.63, "bare_electron_affinity_eV": 4.4}, "fit": "6 cells of SiC(110) on 2 of CuGaS₂(110), with [1-1-1] along [1-10], in 78.5 Å² and 240 atoms; the film is strained by −0.4% and −1.8% in the plane and +0.5% along its normal", "values": {"valence_offset_eV": -0.37, "conduction_offset_eV": -0.33, "work_of_separation_J_per_m2": 1.59, "shortest_distance_across_A": 1.86, "interface_dipole_eV": 0.23, "alignment": "staggered (type II), with the lower conduction edge in SiC and the higher valence edge in CuGaS₂"}, "standard_errors": {}, "definitions": {"valence_offset_eV": "The film's valence edge less the substrate's.", "conduction_offset_eV": "The film's conduction edge less the substrate's.", "work_of_separation_J_per_m2": "The energy to part the interface into two relaxed slabs, with the film still strained.", "shortest_distance_across_A": "The shortest distance between an atom of the substrate and one of the film.", "interface_dipole_eV": "How far joining raises the film's levels against the substrate's, from where a common vacuum level puts them."}, "search": ["the learned potential PET-MAD, with D3's dispersion, relaxed 32 placings, and has a work of separation of 1.63 J/m² for this one", "CuGaS₂ ends, before relaxing and in one cell of its face, in CuGaS₂, CuGaS₂ at 1.9 Å", "SiC ends, before relaxing and in one cell of its face, in SiC, SiC at 1.5 Å"], "other_endings": [], "bonding": "shortest distance across 1.86 Å (C–S, the film's atom first); contacts within 1.17 times their covalent radii and 0.7 Å of both atoms' shortest: C–S 1.3 per nm² at 1.86 Å, C–Ga 2.5 per nm² at 1.96–2.11 Å, C–Cu 2.5 per nm² at 1.98–2.09 Å, Si–S 5.1 per nm² at 2.17–2.53 Å, Si–Cu 2.5 per nm² at 2.29–2.77 Å, Si–Ga 1.3 per nm² at 2.40 Å", "structure": {"cell_A": [[4.373, 6.097, 0.0], [-8.502, 6.097, 0.0], [0.0, 0.0, 53.76]], "symbols": "S Cu Ga S S Cu Ga S S Cu Ga S S Cu Ga S S Cu Ga S S Cu Ga S S Cu Ga S S Cu Ga S S Cu Ga S S Cu Ga S S Cu Ga S S Cu Ga S S Cu Ga S S Cu Ga S S Cu Ga S S Cu Ga S S Cu Ga S S Cu Ga S S Cu Ga S S Cu Ga S S Cu Ga S S Cu Ga S S Cu Ga S S Cu Ga S Si C Si C Si C Si C Si C Si C Si C Si C Si C Si C Si C Si C Si C Si C Si C Si C Si C Si C Si C Si C Si C Si C Si C Si C Si C Si C Si C Si C Si C Si C Si C Si C Si C Si C Si C Si C Si C Si C Si C Si C Si C Si C Si C Si C Si C Si C Si C Si C Si C Si C Si C Si C Si C Si C Si C Si C Si C Si C Si C Si C Si C Si C Si C Si C Si C Si C Si C Si C Si C Si C Si C Si C", "substrate_atoms": 96, "positions_from_the_learned_potential_A": [[-1.05, 5.41, 7.39], [-1.37, 3.24, 7.92], [-5.57, 6.47, 7.91], [-5.25, 8.43, 7.06], [0.09, 2.28, 9.29], [-6.15, 8.97, 9.08], [-2.13, 6.09, 9.26], [2.2, 5.25, 9.26], [-5.24, 8.38, 11.13], [-5.29, 6.09, 11.12], [-1.01, 3.06, 11.14], [-1.02, 5.35, 11.15], [2.22, 5.34, 13.01], [0.0, 0.0, 13.01], [2.19, 3.05, 13.01], [0.03, 2.29, 13.02], [-1.0, 5.33, 14.89], [-1.03, 3.05, 14.89], [-5.28, 6.1, 14.89], [-5.25, 8.39, 14.89], [0.03, 2.29, 16.76], [2.19, 3.05, 16.77], [0.0, 0.0, 16.77], [2.22, 5.33, 16.77], [-5.25, 8.38, 18.64], [-5.28, 6.1, 18.64], [-1.03, 3.05, 18.64], [-1.0, 5.34, 18.64], [2.22, 5.34, 20.52], [0.0, 0.0, 20.52], [2.19, 3.05, 20.52], [0.03, 2.29, 20.52], [-1.0, 5.33, 22.39], [-3.1, 9.15, 22.39], [-5.28, 6.1, 22.39], [-5.25, 8.39, 22.4], [0.11, 2.3, 24.27], [-6.21, 9.07, 24.35], [4.36, 6.1, 24.26], [2.24, 5.25, 24.23], [-5.17, 8.21, 26.21], [-5.14, 5.93, 26.22], [-3.09, 9.19, 26.3], [-1.15, 5.43, 26.04], [2.56, 5.01, 27.67], [-0.01, 0.34, 27.9], [-6.4, 8.95, 28.01], [-0.17, 3.17, 27.98], [-7.49, 5.41, 7.39], [-3.43, 9.33, 7.92], [0.86, 6.47, 7.91], [-3.19, 2.34, 7.06], [-1.98, 8.38, 9.29], [0.29, 8.97, 9.08], [4.31, 6.09, 9.26], [-4.24, 5.25, 9.26], [-3.17, 2.29, 11.13], [1.14, 6.09, 11.12], [-3.08, 9.16, 11.14], [-3.08, 11.44, 11.15], [-4.22, 5.34, 13.01], [-2.06, 6.1, 13.01], [-4.25, 3.05, 13.01], [-2.04, 8.38, 13.02], [-3.07, 11.43, 14.89], [-3.1, 9.15, 14.89], [1.15, 6.1, 14.89], [-3.19, 2.29, 14.89], [-2.03, 8.39, 16.76], [-4.25, 3.05, 16.77], [-2.06, 6.1, 16.77], [-4.22, 5.33, 16.77], [1.18, 8.38, 18.64], [1.15, 6.1, 18.64], [-3.1, 9.15, 18.64], [-7.44, 5.34, 18.64], [-4.22, 5.34, 20.52], [-2.06, 6.1, 20.52], [-4.25, 3.05, 20.52], [-2.04, 8.38, 20.52], [-3.07, 11.43, 22.39], [-1.03, 3.05, 22.39], [1.15, 6.1, 22.39], [-3.19, 2.29, 22.4], [-2.11, 8.5, 24.31], [0.07, 9.1, 24.25], [-2.11, 6.22, 24.18], [-4.2, 5.29, 24.26], [1.25, 8.22, 26.02], [1.12, 5.96, 26.15], [-1.17, 3.19, 25.93], [-7.39, 5.43, 26.19], [-5.01, 5.64, 28.52], [-2.5, 5.96, 27.99], [0.8, 7.81, 28.3], [-1.61, 8.05, 27.73], [1.7, 3.3, 46.45], [2.86, 4.59, 46.7], [2.52, 5.62, 45.2], [-6.39, 8.15, 45.16], [1.77, 3.09, 43.59], [2.85, 4.62, 43.62], [2.52, 5.62, 42.07], [-6.39, 8.17, 42.06], [1.77, 3.09, 40.52], [2.85, 4.62, 40.52], [2.52, 5.63, 38.97], [-6.4, 8.17, 38.97], [1.77, 3.09, 37.43], [2.85, 4.62, 37.43], [2.52, 5.63, 35.88], [-6.4, 8.17, 35.88], [1.77, 3.09, 34.34], [2.85, 4.62, 34.33], [2.5, 5.64, 32.79], [-6.4, 8.17, 32.8], [1.76, 3.09, 31.26], [2.81, 4.61, 31.24], [2.44, 5.68, 29.75], [-6.35, 8.13, 29.78], [-2.55, 6.35, 46.45], [-1.39, 7.64, 46.7], [-1.73, 8.67, 45.2], [-2.14, 5.1, 45.16], [-2.48, 6.14, 43.59], [-1.4, 7.67, 43.62], [-1.73, 8.67, 42.07], [-2.14, 5.12, 42.06], [-2.48, 6.14, 40.52], [-1.4, 7.66, 40.52], [-1.73, 8.68, 38.97], [-2.15, 5.12, 38.97], [-2.48, 6.14, 37.43], [-1.4, 7.66, 37.43], [-1.73, 8.68, 35.88], [-2.15, 5.12, 35.88], [-2.48, 6.13, 34.34], [-1.4, 7.66, 34.33], [-1.75, 8.68, 32.79], [-2.13, 5.13, 32.78], [-2.46, 6.13, 31.21], [-1.41, 7.72, 31.17], [-1.87, 8.89, 29.71], [-2.16, 5.08, 29.69], [-1.18, 2.28, 46.45], [-0.01, 3.57, 46.7], [-0.36, 4.61, 45.2], [-0.76, 1.03, 45.16], [-1.11, 2.07, 43.59], [-0.02, 3.6, 43.62], [-0.35, 4.61, 42.07], [-0.77, 1.05, 42.06], [-1.11, 2.07, 40.52], [-0.02, 3.6, 40.52], [-0.36, 4.61, 38.97], [-0.77, 1.06, 38.97], [-1.11, 2.07, 37.43], [-0.02, 3.6, 37.43], [-0.36, 4.61, 35.88], [-0.77, 1.06, 35.88], [-1.1, 2.07, 34.33], [-0.02, 3.6, 34.33], [-0.36, 4.61, 32.78], [-0.77, 1.07, 32.77], [-1.09, 2.07, 31.18], [-0.01, 3.61, 31.19], [-0.41, 4.7, 29.69], [-0.71, 0.91, 29.76], [-5.43, 5.33, 46.45], [-4.26, 6.62, 46.7], [-4.61, 7.66, 45.2], [-5.01, 4.08, 45.16], [-5.36, 5.12, 43.59], [-4.27, 6.65, 43.62], [-4.61, 7.66, 42.07], [-5.02, 4.1, 42.06], [-5.36, 5.12, 40.52], [-4.27, 6.65, 40.52], [-4.61, 7.66, 38.97], [-5.02, 4.11, 38.97], [-5.36, 5.12, 37.43], [-4.27, 6.65, 37.43], [-4.61, 7.66, 35.88], [-5.02, 4.11, 35.88], [-5.35, 5.12, 34.36], [-4.27, 6.64, 34.36], [-4.6, 7.67, 32.84], [-5.0, 4.08, 32.84], [-5.33, 5.12, 31.36], [-4.24, 6.62, 31.34], [-4.6, 7.65, 29.88], [-4.99, 4.24, 29.75], [0.32, 7.36, 46.45], [-2.89, 2.56, 46.7], [-3.23, 3.59, 45.2], [0.74, 6.12, 45.16], [0.39, 7.15, 43.59], [-2.9, 2.59, 43.62], [-3.23, 3.59, 42.07], [0.73, 6.14, 42.06], [0.39, 7.15, 40.52], [-2.9, 2.58, 40.52], [-3.23, 3.59, 38.97], [0.73, 6.14, 38.97], [0.39, 7.15, 37.43], [-2.9, 2.58, 37.43], [-3.23, 3.59, 35.88], [0.73, 6.14, 35.88], [0.39, 7.15, 34.34], [-2.89, 2.58, 34.35], [-3.21, 3.59, 32.81], [0.71, 6.15, 32.78], [0.36, 7.17, 31.24], [-2.89, 2.56, 31.27], [-3.22, 3.59, 29.74], [0.69, 6.2, 29.67], [-3.93, 10.41, 46.45], [-7.14, 5.6, 46.7], [-7.48, 6.64, 45.2], [-3.51, 9.16, 45.16], [-3.86, 10.2, 43.59], [-7.15, 5.63, 43.62], [-7.48, 6.64, 42.07], [-3.52, 9.18, 42.06], [-3.86, 10.2, 40.52], [-7.15, 5.63, 40.52], [-7.48, 6.64, 38.97], [-3.52, 9.19, 38.97], [-3.86, 10.2, 37.43], [-7.15, 5.63, 37.43], [-7.48, 6.64, 35.88], [-3.52, 9.19, 35.88], [-3.86, 10.2, 34.34], [-7.14, 5.63, 34.35], [-7.49, 6.64, 32.82], [-3.54, 9.2, 32.8], [-3.91, 10.17, 31.21], [-7.11, 5.57, 31.3], [-7.45, 6.68, 29.9], [-3.62, 9.16, 29.72]], "relaxed_positions_A": [[-1.05, 5.41, 7.39], [-1.37, 3.24, 7.92], [-5.57, 6.47, 7.91], [-5.25, 8.43, 7.06], [0.09, 2.28, 9.29], [-6.15, 8.97, 9.08], [-2.13, 6.09, 9.26], [2.2, 5.25, 9.26], [-5.24, 8.38, 11.13], [-5.29, 6.09, 11.12], [-1.01, 3.06, 11.14], [-1.02, 5.35, 11.15], [2.22, 5.34, 13.01], [0.0, 0.0, 13.01], [2.19, 3.05, 13.01], [0.03, 2.29, 13.02], [-1.0, 5.33, 14.89], [-1.03, 3.05, 14.89], [-5.28, 6.1, 14.89], [-5.25, 8.39, 14.89], [0.03, 2.29, 16.76], [2.19, 3.05, 16.77], [0.0, 0.0, 16.77], [2.22, 5.33, 16.77], [-5.25, 8.38, 18.64], [-5.28, 6.1, 18.64], [-1.03, 3.05, 18.64], [-1.0, 5.34, 18.64], [2.22, 5.34, 20.52], [0.0, 0.0, 20.52], [2.19, 3.05, 20.52], [0.03, 2.29, 20.52], [-1.0, 5.33, 22.39], [-3.1, 9.15, 22.39], [-5.28, 6.1, 22.39], [-5.25, 8.39, 22.4], [0.11, 2.29, 24.26], [-6.22, 9.07, 24.36], [4.37, 6.1, 24.27], [2.25, 5.25, 24.23], [-5.18, 8.21, 26.21], [-5.1, 5.92, 26.22], [-3.08, 9.18, 26.33], [-1.15, 5.45, 26.04], [2.55, 5.05, 27.66], [-0.02, 0.29, 27.91], [-6.38, 8.97, 28.03], [-0.14, 3.18, 27.96], [-7.49, 5.41, 7.39], [-3.43, 9.33, 7.92], [0.86, 6.47, 7.91], [-3.19, 2.34, 7.06], [-1.98, 8.38, 9.29], [0.29, 8.97, 9.08], [4.31, 6.09, 9.26], [-4.24, 5.25, 9.26], [-3.17, 2.29, 11.13], [1.14, 6.09, 11.12], [-3.08, 9.16, 11.14], [-3.08, 11.44, 11.15], [-4.22, 5.34, 13.01], [-2.06, 6.1, 13.01], [-4.25, 3.05, 13.01], [-2.04, 8.38, 13.02], [-3.07, 11.43, 14.89], [-3.1, 9.15, 14.89], [1.15, 6.1, 14.89], [-3.19, 2.29, 14.89], [-2.03, 8.39, 16.76], [-4.25, 3.05, 16.77], [-2.06, 6.1, 16.77], [-4.22, 5.33, 16.77], [1.18, 8.38, 18.64], [1.15, 6.1, 18.64], [-3.1, 9.15, 18.64], [-7.44, 5.34, 18.64], [-4.22, 5.34, 20.52], [-2.06, 6.1, 20.52], [-4.25, 3.05, 20.52], [-2.04, 8.38, 20.52], [-3.07, 11.43, 22.39], [-1.03, 3.05, 22.39], [1.15, 6.1, 22.39], [-3.19, 2.29, 22.4], [-2.11, 8.5, 24.31], [0.06, 9.11, 24.26], [-2.1, 6.23, 24.19], [-4.2, 5.29, 24.25], [1.25, 8.25, 26.0], [1.11, 5.98, 26.11], [-1.16, 3.21, 25.92], [-7.37, 5.42, 26.19], [-5.04, 5.6, 28.51], [-2.73, 6.06, 28.09], [0.83, 7.79, 28.3], [-1.62, 8.01, 27.75], [1.7, 3.3, 46.48], [2.86, 4.59, 46.73], [2.52, 5.63, 45.23], [-6.39, 8.15, 45.19], [1.77, 3.09, 43.62], [2.85, 4.62, 43.64], [2.52, 5.62, 42.1], [-6.39, 8.17, 42.09], [1.77, 3.09, 40.55], [2.85, 4.62, 40.55], [2.52, 5.63, 39.0], [-6.4, 8.17, 39.0], [1.77, 3.09, 37.46], [2.85, 4.62, 37.46], [2.52, 5.63, 35.91], [-6.4, 8.17, 35.91], [1.77, 3.09, 34.37], [2.85, 4.62, 34.36], [2.51, 5.64, 32.81], [-6.4, 8.16, 32.82], [1.76, 3.1, 31.28], [2.82, 4.61, 31.27], [2.45, 5.68, 29.78], [-6.34, 8.14, 29.8], [-2.55, 6.35, 46.48], [-1.39, 7.64, 46.73], [-1.73, 8.67, 45.23], [-2.14, 5.1, 45.19], [-2.48, 6.14, 43.62], [-1.4, 7.67, 43.64], [-1.73, 8.67, 42.1], [-2.14, 5.12, 42.09], [-2.48, 6.14, 40.55], [-1.4, 7.66, 40.55], [-1.73, 8.68, 39.0], [-2.15, 5.12, 39.0], [-2.48, 6.14, 37.46], [-1.4, 7.66, 37.46], [-1.73, 8.68, 35.91], [-2.15, 5.12, 35.91], [-2.48, 6.13, 34.36], [-1.4, 7.66, 34.36], [-1.75, 8.68, 32.81], [-2.13, 5.13, 32.81], [-2.46, 6.13, 31.23], [-1.4, 7.72, 31.2], [-1.86, 8.88, 29.73], [-2.15, 5.08, 29.71], [-1.18, 2.28, 46.48], [-0.01, 3.57, 46.73], [-0.36, 4.61, 45.23], [-0.76, 1.03, 45.19], [-1.11, 2.07, 43.62], [-0.02, 3.6, 43.64], [-0.35, 4.61, 42.1], [-0.77, 1.06, 42.09], [-1.1, 2.07, 40.55], [-0.02, 3.6, 40.55], [-0.36, 4.61, 39.0], [-0.77, 1.06, 39.0], [-1.1, 2.07, 37.46], [-0.02, 3.6, 37.46], [-0.36, 4.61, 35.91], [-0.77, 1.06, 35.91], [-1.1, 2.07, 34.36], [-0.02, 3.6, 34.35], [-0.35, 4.61, 32.8], [-0.77, 1.07, 32.8], [-1.08, 2.07, 31.2], [-0.01, 3.61, 31.21], [-0.4, 4.71, 29.7], [-0.71, 0.91, 29.77], [-5.43, 5.33, 46.48], [-4.26, 6.62, 46.73], [-4.61, 7.66, 45.23], [-5.01, 4.08, 45.19], [-5.36, 5.12, 43.62], [-4.27, 6.65, 43.64], [-4.6, 7.66, 42.1], [-5.02, 4.1, 42.09], [-5.36, 5.12, 40.55], [-4.27, 6.65, 40.55], [-4.61, 7.66, 39.0], [-5.02, 4.11, 39.0], [-5.36, 5.12, 37.46], [-4.27, 6.65, 37.46], [-4.61, 7.66, 35.91], [-5.02, 4.11, 35.91], [-5.35, 5.12, 34.38], [-4.27, 6.64, 34.38], [-4.6, 7.67, 32.86], [-5.0, 4.08, 32.85], [-5.33, 5.13, 31.37], [-4.24, 6.62, 31.36], [-4.59, 7.66, 29.9], [-4.99, 4.23, 29.77], [0.32, 7.36, 46.48], [-2.89, 2.56, 46.73], [-3.23, 3.59, 45.23], [0.74, 6.12, 45.19], [0.39, 7.15, 43.62], [-2.9, 2.59, 43.64], [-3.23, 3.59, 42.1], [0.73, 6.14, 42.09], [0.39, 7.15, 40.55], [-2.89, 2.58, 40.55], [-3.23, 3.6, 39.0], [0.73, 6.14, 39.0], [0.39, 7.15, 37.46], [-2.89, 2.58, 37.46], [-3.23, 3.6, 35.91], [0.73, 6.14, 35.91], [0.39, 7.15, 34.36], [-2.89, 2.58, 34.37], [-3.21, 3.59, 32.83], [0.71, 6.15, 32.81], [0.37, 7.17, 31.27], [-2.88, 2.57, 31.29], [-3.22, 3.58, 29.75], [0.7, 6.21, 29.69], [-3.93, 10.41, 46.48], [-7.14, 5.61, 46.73], [-7.48, 6.64, 45.23], [-3.51, 9.16, 45.19], [-3.86, 10.2, 43.62], [-7.15, 5.63, 43.64], [-7.48, 6.64, 42.1], [-3.52, 9.18, 42.09], [-3.86, 10.2, 40.55], [-7.15, 5.63, 40.55], [-7.48, 6.64, 39.0], [-3.52, 9.19, 39.0], [-3.86, 10.2, 37.46], [-7.15, 5.63, 37.46], [-7.48, 6.64, 35.91], [-3.52, 9.19, 35.91], [-3.86, 10.2, 34.37], [-7.14, 5.63, 34.37], [-7.49, 6.64, 32.84], [-3.54, 9.2, 32.83], [-3.9, 10.17, 31.24], [-7.12, 5.57, 31.32], [-7.44, 6.69, 29.91], [-3.61, 9.17, 29.73]], "largest_force_eV_per_A": 0.049}, "notes_on_the_results": {"warnings": ["The joined cell has rearranged, moving an atom of Ga in CuGaS₂ by 1.6 Å, and another search could end elsewhere."]}, "run_times": ["structure search with the learned potential PET-MAD and D3 (240 atoms): 627 s on 16 vCPUs (AMD EPYC).", "r²SCAN+rVV10 potentials and edges of a bulk crystal in our DFT code, 2 runs (2 to 8 atoms): 6 to 7 s each on 16 vCPUs (AMD EPYC, Intel Xeon).", "HSE06 band edges of a bulk crystal in our DFT code, 2 runs (2 to 8 atoms): 8 to 11 s each on 16 vCPUs (AMD EPYC, Intel Xeon).", "r²SCAN+rVV10 relaxation of a slab in our DFT code, 3 runs (96 to 240 atoms): 59 to 464 s each on 16 vCPUs (AMD EPYC).", "r²SCAN+rVV10 single point of a slab in our DFT code, 3 runs (96 to 240 atoms): 43 to 309 s each on 16 vCPUs (AMD EPYC)."]}